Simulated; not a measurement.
{"property": "nucleation of a metal on a surface: a small cluster, flat against heaped", "metal": "In", "atoms": 5, "substrate": "Ta(110)", "series": ["In clusters on Ta(110), by the number of atoms", "Clusters of 5 atoms on Ta(110), by the metal", "Clusters of 5 In atoms, by the substrate"], "slab": "The slab was cut from the bulk crystal, and its lowest 48 atoms are held. Its cell has 96 atoms.", "method": "Plane-wave PAW DFT, with a dipole correction, a 3×3 k-mesh and 0.15 eV of Gaussian smearing, from which the energies are extrapolated to none. r²SCAN+rVV10 (cutoff 450 eV) chose the structures. RPBE (420 eV) and PBEsol (420 eV) relaxed those again wherever they give a value, with no wider search. Each of these has its own lattice constant. In the DFT code each final energy had a search for lower electronic states with collinear spins, which doesn't try every magnetic order. There is no spin–orbit, zero-point or thermal term, and no vibrations were calculated. The free atom is in each method's lowest state, which needn't be the real atom's.", "search": "The learned potentials PET-MAD-S v1.6.0 and PET-OMat-S v1.0.0 (with D3) relaxed 200 random, grown and altered starts, and any that split or came within 4.3 Å of its periodic image was dropped. r²SCAN+rVV10 at 450 eV on a 2×2 k-mesh shifted off Γ began to relax 19 of their low structures, and went on with 8, of which 2 had the full settings. A potential also chose some of the relaxations' steps, but every structure here ends on DFT's own forces (at most 0.06 eV/Å, or 0.08 in the other relaxed methods).", "definitions": "A cluster is heaped if an atom sits on top of others, or stands over 1.2 Å above one and clearly further from the slab, so an upright one counts. Any other is called flat, and can be tilted, puckered or even three-dimensional. Either may be a saddle. One under which a bond of the slab has parted counts apart, as reacted. Reactions, alloying and defects weren't searched for. But for their difference, the energies are of the lower of flat and heaped, and a positive binding is a gain.", "known_errors": "This method missed our own marks against measurements. In r²SCAN+rVV10, dimers' binding on metals had a median error of 47% (0.09 eV; always guessing the measured median gives 34%), too strong in 6 of 14, with the right sign in 10 of 11 changes over 0.1 eV. Lone atoms' binding, nearly all on metals, had a median error of 26% (0.53 eV; always guessing the measured median gives 15%), too strong in 21 of 26, with the right sign in 48 of 62 changes over 0.1 eV. Whether the flat cluster of six is the lower gave the observed wetting in 50 of 59 pairs, and wrongly said 'wets' in 9 and 'does not wet' in 0, while guessing that metals alone are wetted gets 50. No nitride, silica or passivated face was among these. A search of twice the effort from another seed, on 25 random pairs of this sort, ended over 0.1 eV lower for 8 of 129 structures and as much higher for 1 (by at most 1.2 eV, or 11% of that one's binding against free atoms). It found 6 forms that the first hadn't, and missed 3. With a denser mesh (and a metal one layer thicker) or a wider sheet, the binding per atom of 12 clusters of four against free atoms moved by at most 0.09 eV (2%). Heaped less flat moved by at most 0.11 eV (10% of its mean size), but for one case whose new search missed the lowest heap, by 2.0 eV.", "energies_eV": {"heaped less flat, for the whole cluster (positive if flat is lower)": {"r²SCAN+rVV10": 0.73, "RPBE": 0.5, "PBEsol": 0.69}, "binding per atom, against lone adatoms": {"r²SCAN+rVV10": 0.25, "RPBE": 0.16, "PBEsol": 0.3}, "binding of the last atom, against a lone adatom": {"r²SCAN+rVV10": 0.37, "RPBE": 0.28, "PBEsol": 0.42}, "binding per atom, against free atoms": {"r²SCAN+rVV10": 3.42, "RPBE": 2.57, "PBEsol": 3.38}, "binding against two clusters, of 3 and 2 atoms": {"r²SCAN+rVV10": 0.54, "RPBE": 0.33, "PBEsol": 0.57}}, "agreement_on_the_sign": {"heaped less flat, for the whole cluster (positive if flat is lower)": "all 3 methods agree", "binding per atom, against lone adatoms": "all 3 methods agree"}, "structures_in_r²SCAN+rVV10": {"surface_cell_ang": [[11.41, -8.07], [7.61, 10.76]], "flat": {"shape": "planar", "raised_atoms": 0, "distances_between_neighbours_ang": [2.93, 2.94, 3.01, 3.02, 3.15, 3.21, 3.42], "each_atom's_nearest_in_the_slab_ang": ["Ta 2.93, Ta 2.94, Ta 3.28", "Ta 2.97, Ta 3.13, Ta 3.15", "Ta 2.91, Ta 2.94, Ta 3.19, Ta 3.29", "Ta 2.92, Ta 2.99, Ta 3.06", "Ta 2.91, Ta 2.92, Ta 3.16"], "heights_over_the_clean_slab's_highest_atom_but_H_ang": [2.41, 2.51, 2.33, 2.42, 2.35], "largest_move_of_a_slab_atom_but_H_ang": 0.13, "bader_charge_e": -0.84, "atoms'_Hirshfeld_moments_muB": [0.0, 0.0, 0.0, 0.0, 0.0], "moment_of_the_cell_muB": 0.0, "work_function_eV": 4.66, "binding_within_the_cluster_lifted_off_and_frozen_eV": 6.83, "binding_of_that_frozen_cluster_to_the_slab_eV": 10.27, "distance_to_its_periodic_image_ang": 8.6, "atoms_from_its_middle_ang": ["In 1.37 -1.67 0.01", "In 0.09 1.26 0.10", "In -1.63 -1.69 -0.07", "In -2.84 1.08 0.01", "In 3.01 1.02 -0.05"], "nearest_slab_atoms_ang": ["Ta 4.19 2.31 -2.37", "Ta -2.56 -3.17 -2.40", "Ta -3.53 -0.49 -2.35", "Ta 2.30 -0.43 -2.49", "Ta 0.31 -3.12 -2.31", "Ta -0.59 -0.36 -2.48", "Ta 1.32 2.36 -2.37", "Ta -1.54 2.39 -2.34", "Ta -4.40 2.26 -2.34", "Ta 3.18 -3.11 -2.33"]}, "heaped": {"shape": "three-dimensional", "raised_atoms": 1, "distances_between_neighbours_ang": [2.9, 2.9, 3.1, 3.11, 3.12, 3.12, 3.12, 3.12], "each_atom's_nearest_in_the_slab_ang": ["Ta 2.79, Ta 3.03", "Ta 2.79, Ta 3.03", "Ta 2.92, Ta 2.92, Ta 3.19, Ta 3.30", "Ta 4.31", "Ta 2.92, Ta 2.92, Ta 3.20, Ta 3.30"], "heights_over_the_clean_slab's_highest_atom_but_H_ang": [2.33, 2.33, 2.39, 4.4, 2.39], "largest_move_of_a_slab_atom_but_H_ang": 0.18, "bader_charge_e": -0.76, "atoms'_Hirshfeld_moments_muB": [0.0, 0.0, 0.0, 0.0, 0.0], "moment_of_the_cell_muB": 0.0, "work_function_eV": 4.66, "binding_within_the_cluster_lifted_off_and_frozen_eV": 6.81, "binding_of_that_frozen_cluster_to_the_slab_eV": 9.55, "distance_to_its_periodic_image_ang": 9.1, "atoms_from_its_middle_ang": ["In 1.17 1.66 -0.44", "In -1.18 -1.66 -0.44", "In 1.93 -1.37 -0.38", "In 0.00 0.00 1.63", "In -1.93 1.37 -0.38"], "nearest_slab_atoms_ang": ["Ta -2.00 -2.83 -2.83", "Ta 2.00 2.83 -2.83", "Ta -2.92 -0.10 -2.70", "Ta -0.88 2.79 -2.70", "Ta 0.88 -2.78 -2.70", "Ta 2.92 0.10 -2.70", "Ta 0.00 0.00 -2.68", "Ta 3.75 -2.65 -2.67", "Ta -3.75 2.65 -2.67"]}}, "lone_adatom": {"binding_against_the_free_atom_eV": {"r²SCAN+rVV10": 3.17, "RPBE": 2.41, "PBEsol": 3.09}, "in_r²SCAN+rVV10": {"each_atom's_nearest_in_the_slab_ang": ["Ta 2.84, Ta 2.84, Ta 3.18, Ta 3.21"], "heights_over_the_clean_slab's_highest_atom_but_H_ang": [2.24], "largest_move_of_a_slab_atom_but_H_ang": 0.08, "bader_charge_e": -0.11, "atoms'_Hirshfeld_moments_muB": [0.0], "moment_of_the_cell_muB": 0.0, "work_function_eV": 4.79}}, "free_atom's_unpaired_electrons": {"r²SCAN+rVV10": 1.0, "RPBE": 1.0, "PBEsol": 1.0}, "clean_slab_in_r²SCAN+rVV10": {"work_function_eV": 4.99}, "other_runs": "Those of the lone adatom, the clean slab and the other references are in this pair's record of two atoms, and each smaller cluster's in its own.", "run_times": ["search for a cluster's structures on the learned potential PET-MAD-S v1.6.0 (101 atoms): 282 s on 8 vCPUs (AMD EPYC).", "search for a cluster's structures on the learned potential PET-OMat-S v1.0.0 (101 atoms): 231 s on 8 vCPUs (AMD EPYC).", "r²SCAN+rVV10 points of a first look at a cluster (first steps chosen on PET-MAD-S v1.6.0, corrected to them), in the DFT code, 11 runs (101 atoms): 346 to 1,279 s each on 8 vCPUs (AMD EPYC, AMD EPYC 9755, Intel Xeon).", "r²SCAN+rVV10 points of a first look at a cluster (first steps chosen on PET-OMat-S v1.0.0, corrected to them), in the DFT code, 8 runs (101 atoms): 330 to 1,785 s each on 8 vCPUs (AMD EPYC, AMD EPYC 9755, Intel Xeon).", "r²SCAN+rVV10 points that relax a cluster (first steps chosen on PET-MAD-S v1.6.0, corrected to them), in the DFT code, 2 runs (101 atoms): 485 to 595 s each on 8 vCPUs (AMD EPYC).", "r²SCAN+rVV10 points that relax a cluster (first steps chosen on PET-OMat-S v1.0.0, corrected to them), in the DFT code (101 atoms): 344 s on 8 vCPUs (AMD EPYC).", "r²SCAN+rVV10 points that relax a cluster, with the search for lower states (first steps chosen on PET-OMat-S v1.0.0, corrected to them), in the DFT code (101 atoms): 2,051 s on 32 vCPUs (AMD EPYC).", "r²SCAN+rVV10 points that relax a cluster, with the search for lower states (first steps chosen on PET-MAD-S v1.6.0, corrected to them), in the DFT code (101 atoms): 1,821 s on 32 vCPUs (Intel Xeon).", "RPBE points that relax a cluster, with the search for lower states (first steps chosen on PET-OMat-S v1.0.0, corrected to them), in the DFT code (101 atoms): 1,300 s on 32 vCPUs (AMD EPYC 9755).", "PBEsol points that relax a cluster, with the search for lower states (first steps chosen on PET-OMat-S v1.0.0, corrected to them), in the DFT code (101 atoms): 773 s on 32 vCPUs (Intel Xeon).", "r²SCAN+rVV10 single points of a cluster lifted off its slab, with the search for lower states, in the DFT code, 2 runs (5 atoms): 119 to 269 s each on 8 vCPUs (AMD EPYC 9755).", "RPBE points that relax a cluster, with the search for lower states (first steps chosen on PET-MAD-S v1.6.0, corrected to them), in the DFT code (101 atoms): 1,532 s on 32 vCPUs (AMD EPYC 9755).", "PBEsol points that relax a cluster, with the search for lower states (first steps chosen on PET-MAD-S v1.6.0, corrected to them), in the DFT code (101 atoms): 1,199 s on 32 vCPUs (AMD EPYC 9755)."]}